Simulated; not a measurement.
{"series": "Wet etching by water, helped by ethylenediamine, with 3 further water molecules: Si(SiH₃)–SiH₃, with H or F on the centre", "what_changes": "the number of F groups on the centre", "about": "These values are gathered from the members' own records, and the series may have further members that aren't given here. A pair of members is compared in the methods that have both. The methods disagree on it if two put it in opposite orders, each by more than any stated margin, and it's otherwise too close to tell if one is within that margin. Signs are counted likewise. A percentage is null where the mean size is within the margin. Agreement between methods doesn't show that they're right.", "quantities": [{"quantity": "the free-energy barrier at 25 °C, in kJ/mol, as the largest rise from the separate reactants, their complex or an intermediate", "methods_and_checks": ["Each cluster is a free molecule, whose name gives the bond that breaks after a dash, or as atoms 1 and 2 of its SMILES, and one step's rate isn't a film's etch rate. The functionals' values are def2-TZVPD single points by PySCF 2.15.1, in SMD water unless another continuum is named, on B3LYP-D4's structures, which a learned potential proposed, and with B3LYP-D4's vibrations. Any CCSD(T) is Psi4 1.11's DLPNO, with MP2's correction to the basis limit and ωB97M-V's solvation. The separate reactants are the cluster alone, and the etchant with its waters, each at 1 mol/L but for water, which is pure. Every method's barrier is along the path whose top is the lowest found by ωB97M-V, though it may start from a minimum beside that path, and every method's highest free energy is on that same path, which needn't be the lowest by the other methods. These calculations missed their check against measurements. ωB97M-V's barriers are 13 kJ/mol (17%) off on average for molecules in water, and order 49 of 53 clearly different pairs rightly, but its differences are about as far off as the measured ones are large. Against films' etch rates it's 27 kJ/mol (30%) off for Si, Ge and their compounds, and 44 (54%) too low for metals' oxides. It orders only 24 of 35 clear pairs of films rightly, and wrongly makes nitride faster than silica in dilute HF, and Ge slower than Si in H₂O₂.", "Water's own path also runs in such a bath, so a barrier above water's doesn't mean that this etchant slows the step."], "members": [{"member": "SiH₂(SiH₃)–SiH₃", "note": "Associative.", "ωB97M-V": 71.6, "PBE0-D3(BJ)": 72.7, "r²SCAN-D4": 75.4, "LC-ωPBE-D3(BJ)": 81.2, "ωB97M-V in C-PCM": 74.6}, {"member": "Si(SiH₃)F₂–SiH₃", "note": "Associative.", "ωB97M-V": 40.1, "PBE0-D3(BJ)": 34.0, "r²SCAN-D4": 35.4, "LC-ωPBE-D3(BJ)": 49.2, "ωB97M-V in C-PCM": 41.7}], "agreement": {"margin": 4.0, "all methods": {"on_each_member's_sign": {"agree": 2, "disagree": 0}, "on_each_pair's_order": {"agree": 1, "disagree": 0}}, "PBE0-D3(BJ) against ωB97M-V": {"on_each_member's_sign": {"agree": 2, "disagree": 0}, "on_each_pair's_order": {"agree": 1, "disagree": 0}, "mean_difference": -2.5, "mean_absolute_difference_as_percent_of_the_mean_size": 6.4, "mean_absolute_difference_in_changes_between_members_as_percent_of_their_mean_size": 22.9}, "r²SCAN-D4 against ωB97M-V": {"on_each_member's_sign": {"agree": 2, "disagree": 0}, "on_each_pair's_order": {"agree": 1, "disagree": 0}, "mean_difference": -0.45, "mean_absolute_difference_as_percent_of_the_mean_size": 7.6, "mean_absolute_difference_in_changes_between_members_as_percent_of_their_mean_size": 27.0}, "LC-ωPBE-D3(BJ) against ωB97M-V": {"on_each_member's_sign": {"agree": 2, "disagree": 0}, "on_each_pair's_order": {"agree": 1, "disagree": 0}, "mean_difference": 9.35, "mean_absolute_difference_as_percent_of_the_mean_size": 16.7, "mean_absolute_difference_in_changes_between_members_as_percent_of_their_mean_size": 1.6}, "ωB97M-V in C-PCM against ωB97M-V": {"on_each_member's_sign": {"agree": 2, "disagree": 0}, "on_each_pair's_order": {"agree": 1, "disagree": 0}, "mean_difference": 2.3, "mean_absolute_difference_as_percent_of_the_mean_size": 4.1, "mean_absolute_difference_in_changes_between_members_as_percent_of_their_mean_size": 4.4}}}, {"quantity": "the path's highest free energy above the separate reactants at 25 °C, in kJ/mol", "methods_and_checks": ["Each cluster is a free molecule, whose name gives the bond that breaks after a dash, or as atoms 1 and 2 of its SMILES, and one step's rate isn't a film's etch rate. The functionals' values are def2-TZVPD single points by PySCF 2.15.1, in SMD water unless another continuum is named, on B3LYP-D4's structures, which a learned potential proposed, and with B3LYP-D4's vibrations. Any CCSD(T) is Psi4 1.11's DLPNO, with MP2's correction to the basis limit and ωB97M-V's solvation. The separate reactants are the cluster alone, and the etchant with its waters, each at 1 mol/L but for water, which is pure. Every method's barrier is along the path whose top is the lowest found by ωB97M-V, though it may start from a minimum beside that path, and every method's highest free energy is on that same path, which needn't be the lowest by the other methods. These calculations missed their check against measurements. ωB97M-V's barriers are 13 kJ/mol (17%) off on average for molecules in water, and order 49 of 53 clearly different pairs rightly, but its differences are about as far off as the measured ones are large. Against films' etch rates it's 27 kJ/mol (30%) off for Si, Ge and their compounds, and 44 (54%) too low for metals' oxides. It orders only 24 of 35 clear pairs of films rightly, and wrongly makes nitride faster than silica in dilute HF, and Ge slower than Si in H₂O₂.", "Water's own path also runs in such a bath, so a barrier above water's doesn't mean that this etchant slows the step."], "members": [{"member": "SiH₂(SiH₃)–SiH₃", "ωB97M-V": 71.6, "PBE0-D3(BJ)": 72.7, "r²SCAN-D4": 75.4, "LC-ωPBE-D3(BJ)": 81.2, "ωB97M-V in C-PCM": 74.6}, {"member": "Si(SiH₃)F₂–SiH₃", "ωB97M-V": 31.6, "PBE0-D3(BJ)": 25.0, "r²SCAN-D4": 22.2, "LC-ωPBE-D3(BJ)": 28.2, "ωB97M-V in C-PCM": 32.4}], "agreement": {"margin": 4.0, "all methods": {"on_each_member's_sign": {"agree": 2, "disagree": 0}, "on_each_pair's_order": {"agree": 1, "disagree": 0}}, "PBE0-D3(BJ) against ωB97M-V": {"on_each_member's_sign": {"agree": 2, "disagree": 0}, "on_each_pair's_order": {"agree": 1, "disagree": 0}, "mean_difference": -2.75, "mean_absolute_difference_as_percent_of_the_mean_size": 7.5, "mean_absolute_difference_in_changes_between_members_as_percent_of_their_mean_size": 19.3}, "r²SCAN-D4 against ωB97M-V": {"on_each_member's_sign": {"agree": 2, "disagree": 0}, "on_each_pair's_order": {"agree": 1, "disagree": 0}, "mean_difference": -2.8, "mean_absolute_difference_as_percent_of_the_mean_size": 12.8, "mean_absolute_difference_in_changes_between_members_as_percent_of_their_mean_size": 33.0}, "LC-ωPBE-D3(BJ) against ωB97M-V": {"on_each_member's_sign": {"agree": 2, "disagree": 0}, "on_each_pair's_order": {"agree": 1, "disagree": 0}, "mean_difference": 3.1, "mean_absolute_difference_as_percent_of_the_mean_size": 12.6, "mean_absolute_difference_in_changes_between_members_as_percent_of_their_mean_size": 32.5}, "ωB97M-V in C-PCM against ωB97M-V": {"on_each_member's_sign": {"agree": 2, "disagree": 0}, "on_each_pair's_order": {"agree": 1, "disagree": 0}, "mean_difference": 1.9, "mean_absolute_difference_as_percent_of_the_mean_size": 3.7, "mean_absolute_difference_in_changes_between_members_as_percent_of_their_mean_size": 5.5}}}]}